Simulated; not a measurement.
{"film": "amorphous In–Ga–Zn oxide (In:Ga:Zn = 3:1:1)", "defect": "one H in an oxygen vacancy", "series": "Single H atoms in oxygen vacancies in amorphous In–Ga–Zn oxide (In:Ga:Zn = 3:1:1), from site to site", "method": "Plane-wave PAW DFT in our DFT code, at the one k-point (¼, ¼, ¼) and at the film's own fixed lattice. r²SCAN found the structures, with the middle of a smooth cutoff at 330 eV in the searches and then at 540 eV. HSE06, DD-PBE0 and HISS are single points at those structures, at 510 eV. DD-PBE0 has 1/ε∞ = 0.26 of exact exchange, by the film's calculated ε∞, and HISS is a double range-separated hybrid. An even number of electrons was relaxed without spin, and then tested for a lower magnetic state in r²SCAN, but in the hybrids only at saddles with a narrow gap. \"HSE06, relaxed\" is no single point, but has each structure converged again in HSE06. At each charge DFT relaxed starting structures about the site, and for a full shell that stayed there a learned potential proposed more. The lowest form at the site was taken, which needn't be the lowest in the cell. Where hops were searched, it then settled, step by step, into any lower minimum that it reaches with its electrons kept, either over less than 0.2 eV or, if that minimum is no hop away, by a way no higher than its lowest hop. Values are for the settled form unless they say otherwise. Only forms with the H on metal were searched, and a hydroxyl beside trapped electrons may lie lower. Further electrons count as the defect's if a metal within 4.2 Å of the H has a good share of them, so their trap may be a new bond beside it. Some starts at −1 moved metals or an O by 1 to 3 Å to make room for one, and how fast such a form arises is unknown. The learned potential followed up only the first round of those starts, and only where that gave a new or lower form. A hop moves an O or H by over 1.5 Å to another site, or changes what an H is bonded to. It keeps any trapped electrons at every minimum and saddle on its way, and in r²SCAN has a barrier back of at least 0.15 eV. Its barrier is r²SCAN's highest saddle over the start, with no zero-point energy or correction for images. Where it has several, those within 0.1 eV of that one were tested too, and some lower ones, as where its prefactor is large. Its rate adds the waiting time over any of them that lengthens the wait by a quarter or more in some method. An untested one may still be the slowest. A rate is along that one way, and counts no time in any minimum but the start. A hop's end may fall further. A single hop may be undone, so these aren't the activation energies of diffusion. Climbing-image nudged elastic bands (NEBs) ran towards the likeliest neighbouring minima. A saddle was sought at each hump, and any that converged was relaxed down both sides, until saddles, or NEBs with no hump, joined the two ends, or a few rounds had run. The lowest hops found are given, with each sort of end in turn. Rates are from harmonic transition-state theory with quantum modes and no thermal expansion, times Skodje and Truhlar's tunnelling factor for a parabolic barrier. A prefactor is one saddle's rate divided by exp(−barrier/kT), so it includes the zero-point energy, which the barrier leaves out. Every method's rate has r²SCAN's prefactor, in which any other mode within 15 cm⁻¹ of zero counts as 15. The modes are the whole cell's, at the lower cutoff. Structures and charges are r²SCAN's. In, Ga and Zn count as bonded to O within 2.65, 2.35 and 2.5 Å, and to H within 2.45, 2.2 and 2.25. A bond to O is broken or made if it passes that by 0.15 Å on both sides. Coordinates are in Å from the O, the vacant site, the H or the middle of two H.", "film's_making": "The film is modelled by 8 cubic, periodic and stoichiometric cells of 168 atoms, with no surface and no hydrogen of their own. A learned potential cooled each from a melt, at 10 K/ps from 1,900 to 700 K, at no pressure. r²SCAN relaxed the cells to zero pressure, though a cube keeps a shear stress of about 1 GPa, and aged them: it put a vacancy (neutral, and +2) or a proton at each O, or a hydride beside each metal atom, relaxed, undid that and relaxed again, and kept any form that was over 0.04 eV lower with no O–O or metal–metal bond. A wider search can still find lower ones. A sputtered or ALD film isn't made so, and its structure may differ.", "known_errors": "At 34 sites r²SCAN's search was repeated with twice the effort and another seed. Of their 50 lowest barriers, 37 stayed within 0.05 eV. The rest moved by a median of 24%, and three several-fold, mostly as the defect began in another form. At the full cutoff and with opposite finite differences, 12 hops' r²SCAN prefactors moved by 0.08 of a decade (root mean square; 20%), but the harmonic approximation itself wasn't tested. Converged again in cells eight times as large, in r²SCAN at the lower cutoff, 61 barriers moved by 0.10 eV (root mean square; 12% of their mean), and most where the defect rearranges the film widely. Nine more had saddles whose filled level lay over r²SCAN's conduction edge or within 0.3 eV of it, and at least four of those ionised. Even with their electrons kept at the defect, the nine fell by 25% on average (17% in HSE06 at those structures), and two by over 75%. At the same structures, 31 r²SCAN barriers differed in VASP by 0.05 eV (root mean square; 6%). Against the RPA at the same structures, 36 barriers of defects with H were on average 12% lower in r²SCAN, and 7 to 8% in HSE06 and DD-PBE0, while HISS's scattered by 12%. For 24 of bare vacancies, the root mean square difference was 5% in HSE06 and DD-PBE0, 10% in r²SCAN and 14% in HISS.", "lab_check": "We found no measured barrier or rate that is known to be this defect's, so these values are unchecked. Models of films' anneals and transistors' drift that were built on like calculations have missed their tests against measurements.", "cell": {"atoms": "In42 Ga14 Zn14 O98", "side_Å": 12.91, "film's_density_g/cm³": 6.27}, "site": "cell 2, site 159 (In2Zn2), an O that was chosen at random, apart from its cell's others", "charges": [{"charge": "+1", "start": {"vacant_O_site_in_the_perfect_film": {"its_metals_(and_how_many_O_each_has)": "Zn at 2.00 Å (4 O), Zn at 2.06 Å (4 O), In at 2.12 Å (5 O), In at 2.21 Å (6 O)", "Bader_charge_e": -1.29, "electron's_potential_energy_over_the_mean_at_O_eV": -0.01}, "hydrogen_is": "H on metal", "hydrogen": [{"nearest_O_Å": 2.744, "its_metals": "Zn at 1.93 Å (3 O), In at 1.94 Å (4 O)", "Bader_charge_e": -0.49}]}, "search": "36 relaxations at neighbouring places, 22 NEBs and 25 saddles", "hops": [{"hop": "from H on metal to a hydroxyl", "saddles_on_the_way": 1, "H_moves_Å": [2.57], "film's_change": {"furthest_move": "O by 0.62 Å", "move_over_0.5_Å": "2 O and 1 In", "bonds_broken": "3 In–O", "bonds_made": "1 In–O"}, "saddle": {"its_unstable_mode_moves_most": "H", "hydrogen": [{"nearest_O_Å": 1.447, "next_O_Å": 2.72, "between_those_O_Å": 2.73, "nearest_O's_metals": "Zn at 1.95 Å (3 O), In at 2.18 Å (5 O), In at 2.23 Å (6 O)", "its_metals": "Zn at 1.89 Å (3 O), In at 2.08 Å (4 O)", "Bader_charge_e": -0.08}], "atoms_within_3.5_Å_of_the_moving_H_xyz": "H 0.00 0.00 0.00; O 1.44 -0.09 0.16; Zn -1.23 -0.83 -1.17; In -1.30 0.47 1.55; Zn 1.34 1.85 -0.01; O 0.53 1.24 2.36; O -0.32 -1.53 2.27; O 0.03 -1.12 -2.61; In 1.61 -0.61 2.27; O -1.92 -2.49 -0.43; O 1.71 2.14 -1.95; O -2.84 0.21 -1.80", "imaginary_wavenumber_cm⁻¹": 1258}, "end": {"hydrogen_is": "a hydroxyl", "hydrogen": [{"nearest_O_Å": 0.982, "next_O_Å": 1.84, "between_those_O_Å": 2.78, "nearest_O's_metals": "Zn at 2.19 Å (3 O), In at 2.20 Å (5 O), In at 2.24 Å (6 O)", "Bader_charge_e": 0.59}], "trapped_electrons": {"of_the_highest_filled_level": "In with 3 O has 20% (and gains 0.67 e), Zn with 3 O has 16% (and gains 0.37 e)", "closest_of_those_metals": "In–Zn at 2.69 Å, against 3.19 in the perfect film"}}, "end_over_the_start_eV": {"r²SCAN": -0.14, "HSE06": -0.33, "DD-PBE0": -0.32, "HISS": -0.28, "HSE06, relaxed": -0.36}, "barrier_eV": {"r²SCAN": 0.99, "HSE06": 1.08, "DD-PBE0": 1.11, "HISS": 1.39, "HSE06, relaxed": 1.06}, "barrier's_range_across_methods": {"eV": 0.4, "percent_of_their_mean": 36}, "zero-point_change_eV": -0.08, "rates": {"100 °C": {"prefactor_THz": 320.0, "log10_of_the_rate_per_second": {"r²SCAN": 1.2, "HSE06": -0.1, "DD-PBE0": -0.5, "HISS": -4.3, "HSE06, relaxed": 0.1}, "range_in_decades": 5.4, "H's_rate_over_D's": 3.2}, "250 °C": {"prefactor_THz": 110.0, "log10_of_the_rate_per_second": {"r²SCAN": 4.5, "HSE06": 3.6, "DD-PBE0": 3.3, "HISS": 0.6, "HSE06, relaxed": 3.8}, "range_in_decades": 3.9, "H's_rate_over_D's": 2.0}, "400 °C": {"prefactor_THz": 73.0, "log10_of_the_rate_per_second": {"r²SCAN": 6.5, "HSE06": 5.8, "DD-PBE0": 5.6, "HISS": 3.5, "HSE06, relaxed": 5.9}, "range_in_decades": 3.0, "H's_rate_over_D's": 1.7}}}, {"hop": "from H on metal to a hydroxyl", "saddles_on_the_way": 1, "H_moves_Å": [2.65], "film's_change": {"furthest_move": "O by 1.23 Å", "move_over_0.5_Å": "3 O and 1 Zn", "bonds_broken": "3 In–O and 1 Zn–O", "bonds_made": "1 In–O, 1 Ga–O and 1 Zn–O"}, "saddle": {"its_unstable_mode_moves_most": "H", "hydrogen": [{"nearest_O_Å": 1.52, "its_metals": "In at 1.93 Å (4 O), Zn at 2.19 Å (4 O)", "Bader_charge_e": -0.06}], "atoms_within_3.5_Å_of_the_moving_H_xyz": "H 0.00 0.00 0.00; O 0.12 -1.39 -0.61; In 0.31 1.23 1.46; Zn -1.85 1.05 -0.52; Zn 0.50 -0.50 -2.29; O -0.77 1.04 -2.29; O 1.67 -0.73 1.98; Ga -1.72 -1.27 1.64; O -2.59 -0.85 0.01; O -1.52 0.37 2.40; In 1.29 -2.52 0.90; O -0.77 -2.80 1.67; In -2.08 -2.04 -1.68; O -1.38 3.10 -0.36", "imaginary_wavenumber_cm⁻¹": 1081}, "end": {"hydrogen_is": "a hydroxyl", "hydrogen": [{"nearest_O_Å": 0.975, "next_O_Å": 2.31, "between_those_O_Å": 2.91, "nearest_O's_metals": "Zn at 2.02 Å (4 O), In at 2.30 Å (6 O)", "Bader_charge_e": 0.54}], "trapped_electrons": {"of_the_highest_filled_level": "In with 3 O has 24% (and gains 0.81 e), Zn with 4 O has 7% (and gains 0.14 e)", "closest_of_those_metals": "In–Zn at 2.82 Å, against 3.24 in the perfect film"}}, "end_over_the_start_eV": {"r²SCAN": 0.37, "HSE06": 0.34, "DD-PBE0": 0.37, "HISS": 0.64, "HSE06, relaxed": 0.34}, "barrier_eV": {"r²SCAN": 1.34, "HSE06": 1.42, "DD-PBE0": 1.45, "HISS": 1.75, "HSE06, relaxed": 1.43}, "barrier's_range_across_methods": {"eV": 0.41, "percent_of_their_mean": 28}, "zero-point_change_eV": -0.07, "rates": {"100 °C": {"prefactor_THz": 39.0, "log10_of_the_rate_per_second": {"r²SCAN": -4.5, "HSE06": -5.6, "DD-PBE0": -6.0, "HISS": -10.1, "HSE06, relaxed": -5.8}, "range_in_decades": 5.6, "H's_rate_over_D's": 2.4}, "250 °C": {"prefactor_THz": 18.0, "log10_of_the_rate_per_second": {"r²SCAN": 0.4, "HSE06": -0.5, "DD-PBE0": -0.7, "HISS": -3.6, "HSE06, relaxed": -0.6}, "range_in_decades": 4.0, "H's_rate_over_D's": 1.8}, "400 °C": {"prefactor_THz": 13.0, "log10_of_the_rate_per_second": {"r²SCAN": 3.1, "HSE06": 2.5, "DD-PBE0": 2.2, "HISS": 0.0, "HSE06, relaxed": 2.4}, "range_in_decades": 3.1, "H's_rate_over_D's": 1.6}}}, {"hop": "H moves among the metals", "saddles_on_the_way": 1, "H_moves_Å": [4.42], "film's_change": {"furthest_move": "In by 0.79 Å", "move_over_0.5_Å": "1 In and 2 O", "bonds_broken": "1 In–O", "bonds_made": "1 In–O"}, "saddle": {"its_unstable_mode_moves_most": "H", "hydrogen": [{"nearest_O_Å": 2.151, "its_metals": "Ga at 1.75 Å (4 O), In at 1.82 Å (3 O)", "Bader_charge_e": -0.37}], "atoms_within_3.5_Å_of_the_moving_H_xyz": "H 0.00 0.00 0.00; Ga -1.47 -0.62 -0.71; In 0.21 1.81 -0.07; O 2.08 -0.43 -0.34; O -1.83 1.36 -0.60; O 0.25 -1.16 2.15; O -0.66 -2.29 -0.63; In 1.45 -2.08 -1.38; In 2.30 -1.06 1.68; O -2.97 -0.86 0.41; O 0.29 -1.13 -2.99; In -0.23 -3.01 1.32; O 2.16 2.52 -0.18; O -2.46 -0.46 -2.33", "imaginary_wavenumber_cm⁻¹": 140}, "end": {"hydrogen_is": "H on metal", "hydrogen": [{"nearest_O_Å": 2.328, "its_metals": "In at 1.78 Å (4 O), In at 2.24 Å (5 O)", "Bader_charge_e": -0.4}]}, "end_over_the_start_eV": {"r²SCAN": 1.33, "HSE06": 1.21, "DD-PBE0": 1.2, "HISS": 1.13, "HSE06, relaxed": 1.2}, "barrier_eV": {"r²SCAN": 2.48, "HSE06": 2.51, "DD-PBE0": 2.53, "HISS": 2.71, "HSE06, relaxed": 2.52}, "barrier's_range_across_methods": {"eV": 0.23, "percent_of_their_mean": 9}, "zero-point_change_eV": 0.0, "rates": {"100 °C": {"prefactor_THz": 9.7, "log10_of_the_rate_per_second": {"r²SCAN": -20.5, "HSE06": -20.9, "DD-PBE0": -21.1, "HISS": -23.6, "HSE06, relaxed": -21.0}, "range_in_decades": 3.1, "H's_rate_over_D's": 0.9}, "250 °C": {"prefactor_THz": 11.0, "log10_of_the_rate_per_second": {"r²SCAN": -10.8, "HSE06": -11.1, "DD-PBE0": -11.3, "HISS": -13.0, "HSE06, relaxed": -11.2}, "range_in_decades": 2.2, "H's_rate_over_D's": 0.9}, "400 °C": {"prefactor_THz": 13.0, "log10_of_the_rate_per_second": {"r²SCAN": -5.4, "HSE06": -5.7, "DD-PBE0": -5.8, "HISS": -7.2, "HSE06, relaxed": -5.8}, "range_in_decades": 1.7, "H's_rate_over_D's": 1.0}}}]}], "note_on_the_runs": "A run of rough relaxations has up to four, with the time of all and the steps of the longest.", "run_times": ["rough r²SCAN relaxations of a search, in our DFT code, 9 runs (168 atoms): 386 to 753 s each on 8 vCPUs (AMD EPYC).", "rough r²SCAN bands, with their saddles and descents, in our DFT code, 22 runs (168 atoms): 143 to 2,170 s each on 8 vCPUs (AMD EPYC, Intel Xeon).", "r²SCAN saddle search and single point, in our DFT code, 3 runs (168 atoms): 315 to 383 s each on 8 vCPUs (AMD EPYC).", "single points in HSE06, DD-PBE0, HISS, with the search for lower states, in our DFT code, 6 runs (168 atoms): 38 to 59 s each on one H200.", "HSE06 saddle search and single point, in our DFT code, 3 runs (168 atoms): 28 to 41 s each on one H200.", "r²SCAN relaxation and single point, in our DFT code, 3 runs (168 atoms): 239 to 316 s each on 8 vCPUs (AMD EPYC).", "HSE06 relaxation and single point, in our DFT code, 3 runs (168 atoms): 22 to 36 s each on one H200.", "the whole cell's rough r²SCAN force constants, by finite differences, in our DFT code, 4 runs (168 atoms): 188 to 216 s each on one H200."]}